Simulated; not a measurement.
{"formula": "SrAt2·2H2O", "space_group": "C2/c", "property": "orbital make-up of the electronic states", "method": {"name": "r²SCAN, with Löwdin's projections of the states", "program": "our DFT code", "known_error": "In our tests on 61 crystals, our DFT code and VASP agreed within 0.05 eV on a centre and 1 point on a share nine times in ten, but another choice of orbitals often changes a share by 10 to 60% of itself, and typically moves a centre by 0.1 eV, or by 0.3 for an early metal's d and 0.7 for a metal's p."}, "notes": ["Our DFT code projects the states on free atoms' orbitals, made orthogonal by Löwdin's method, and our own script averages over energy, so counts and shares are approximate.", "A shell's centre is the mean energy of the middle 80% of its filled states, over all its element's atoms, and its marks are the means around their 10% and 90% points. Its count includes its share of the bonds, so a formally empty shell has one too.", "What a shell has below the lowest energy that is counted, as in the 2s bands of N, O and F, is left out, so its count can be short.", "Energies are from the valence-band top, and states are counted down to −12 eV. A shell may have gaps between its marks, so its centre is a mean and needn't be a level. Weight in a distant band can pull a mark far out, and the centre too.", "The shares of the highest filled and the lowest empty state are means over any states that are degenerate with them. Those within 0.3 eV can differ, since a flatter band nearby can outweigh that state.", "The empty d shell of Sr is projected on for the shares, and not for the counts.", "The d shell of Sr is wide enough to take in part of the neighbours' states, so its weight in the filled states can be too high.", "These states are calculated without spin–orbit coupling, which would split At 6p.", "The remaining notes are on the crystal's structure and ground state.", "Nearly all the compounds of At from which the hull is built are copies of like elements' compounds, so a missing competing phase is likelier than usual.", "Spin–orbit coupling, left out unless a result names it, is strong in At. In our r²SCAN tests it raised four astatides' formation energies by 0.2 eV per At atom, lowered KAtF₄'s by as much, and narrowed the astatides' gaps by up to 0.9 eV.", "The gap in r²SCAN is typically 20 to 30% too narrow, by our tests.", "With spin–orbit coupling a gap in r²SCAN is usually too narrow, so it needn't be nearer the real one than the gap without."], "caution": "Some of these results are doubtful; see the notes after them.", "structure": {"cell": {"a": 11.154, "b": 7.576, "c": 8.418, "beta": 110.93}, "sites": [["Sr", "4e", 0, 0.0906, 0.25], ["O", "8f", 0.0078, 0.1971, 0.947], ["H", "8f", 0.0652, 0.2739, 0.6124], ["H", "8f", 0.0824, 0.2717, 0.9602], ["At", "8f", 0.2039, 0.4763, 0.3411]], "relaxed_in": "r²SCAN", "starting_structure": "a guess, made by putting other elements into a known structure and scaling its cell"}, "values": {"filled_shells": {"O 2p": {"electrons_per_atom": 5.0, "centre_eV": -6.64, "lower_mark_eV": -9.7, "upper_mark_eV": -4.3}, "H 1s": {"electrons_per_atom": 0.4, "centre_eV": -9.06, "lower_mark_eV": -9.8, "upper_mark_eV": -4.2}, "At 6p": {"electrons_per_atom": 5.7, "centre_eV": -1.56, "lower_mark_eV": -2.5, "upper_mark_eV": -0.6}}, "shares_within_0.3_eV_of_the_valence_band_top_percent": {"At 6p": 97, "Sr 4d": 1, "O 2p": 1, "the rest": 1}, "shares_within_0.3_eV_of_the_conduction_band_bottom_percent": {"H 1s": 17, "At 6p": 3, "Sr 4d": 3, "O 2p": 2, "the rest": 75}, "shares_of_the_highest_filled_state_percent": {"At 6p": 98, "Sr 4d": 2}, "shares_of_the_lowest_empty_state_percent": {"H 1s": 17, "Sr 4d": 3, "O 2p": 1, "the rest": 79}}, "ground_state": {"method": "r²SCAN", "program": "our DFT code", "energy_above_hull_meV_per_atom": 0, "magnetic_order": "none"}, "notes_on_the_results": {"notes": ["The rest of the states lies in shells that aren't named, such as most elements' outer s, or in no orbital, as between the atoms. At the conduction-band bottom it is so large that the named shells are a poor description. Most metals' empty p shells aren't projected on, so their neighbours' counts and shares take in part of that weight."]}, "run_times": {"this_property": ["Our DFT code, r²SCAN single point with density of states, 2 runs (18 atoms, 4×4×4 k-mesh, 567-point k-mesh for the density of states): 41 to 49 s each on 16 vCPUs (Intel Xeon).", "Of these, the runs added for the analysis of the shells (methods run: r²SCAN) used 13 vCPU-minutes.", "Of these, the runs added for the analysis of the band edges (methods run: r²SCAN) used 11 vCPU-minutes.", "A calculation may also rest on runs that weren't added for it."]}}